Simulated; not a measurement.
{"material": "amorphous Si₁₇Se₈₃", "family": "chalcogenide glasses", "design": {"Ge": 0, "As": 0, "Sb": 0, "Si": 17, "Ga": 0, "chalcogens": {"Se": 100}}, "nominal_atomic_percent": {"Si": 17, "Se": 83.0}, "method": "One small cell of this glass, which a learned potential quenched from the melt. r²SCAN-D3 in the DFT code relaxed the atoms without spin, in a cell whose volume the potential had set, and HSE06 was run on the result. A gap lies between a cell's highest filled and lowest empty levels at Γ. The gap without tail states leaves about four orbitals per hundred atoms out of each band. The formation energy is from the elements' crystals, with no correction. The quench is many orders of magnitude faster than any real melt's, and the glass has no hydrogen or pores, so a deposited film may be denser or lighter. This composition may crystallise or unmix when it is really melted. In tests r²SCAN-D3 lowered the potential's resting cells by 20 to 75 meV/atom, so the potential's structures are approximate.", "check_against_measurements": "None of these values has been checked against measurements.", "atoms_in_the_cell": {"Se": 68, "Si": 14}, "shows_crystalline_order": false, "formation_energy_ev_per_atom": -0.168, "r2scan_gap_ev": 1.342, "r2scan_gap_without_tail_states_ev": 1.892, "hse06_gap_ev": 2.001, "hse06_gap_without_tail_states_ev": 2.545, "relaxation": {"converged": true, "steps": 52, "energy_change_ev": -3.706, "largest_force_left_ev_per_angstrom": 0.053}, "structure_from_the_learned_potential": {"cubic_cell_side_angstrom": 13.857, "positions_angstrom": {"Se": [[12.003, 1.973, 11.097], [2.256, 12.489, 3.526], [10.534, 2.178, 7.571], [8.813, 8.432, 2.316], [13.221, 11.062, 10.238], [11.344, 5.733, 1.226], [8.045, 12.466, 6.869], [11.751, 4.169, 8.011], [7.887, 9.111, 5.866], [4.069, 2.067, 1.889], [3.532, 4.877, 4.03], [3.885, 0.11, 8.059], [0.003, 0.767, 8.058], [6.05, 1.173, 10.724], [8.557, 13.566, 8.871], [1.287, 5.373, 7.305], [3.539, 1.924, 13.419], [2.586, 8.942, 0.346], [11.211, 6.786, 10.604], [1.983, 8.481, 9.289], [10.761, 12.795, 9.28], [13.212, 3.717, 4.703], [8.328, 6.556, 13.162], [5.189, 3.623, 8.039], [9.423, 9.519, 11.196], [9.435, 12.427, 3.48], [1.018, 11.424, 6.98], [7.33, 2.072, 0.172], [4.445, 10.119, 11.045], [6.604, 2.23, 6.775], [9.652, 13.586, 5.534], [12.295, 10.206, 4.294], [6.757, 13.617, 0.396], [13.428, 5.911, 10.53], [4.98, 8.43, 3.553], [3.537, 12.238, 1.539], [5.375, 2.037, 4.76], [10.577, 6.753, 4.853], [0.46, 9.428, 13.326], [7.826, 11.121, 11.852], [3.159, 7.178, 12.796], [4.565, 10.738, 6.531], [2.44, 2.776, 10.269], [10.913, 9.571, 13.01], [6.372, 10.933, 9.998], [9.155, 3.657, 10.886], [0.076, 5.841, 5.343], [9.176, 4.873, 0.7], [12.755, 8.388, 7.608], [7.213, 5.502, 4.205], [2.77, 12.965, 9.922], [12.634, 8.806, 2.401], [5.451, 4.641, 11.988], [1.179, 11.059, 11.753], [12.268, 12.35, 1.06], [10.193, 11.512, 0.269], [3.062, 5.662, 1.862], [13.776, 0.569, 11.836], [0.309, 3.434, 2.544], [0.681, 0.261, 2.913], [8.581, 5.809, 8.001], [12.736, 0.003, 4.44], [0.677, 5.622, 1.804], [2.425, 9.977, 5.81], [7.247, 6.746, 9.711], [5.948, 13.699, 4.062], [4.967, 6.991, 6.764], [5.123, 7.944, 11.714]], "Si": [[11.7, 12.18, 3.262], [5.142, 6.405, 4.573], [8.461, 7.457, 4.349], [11.81, 0.971, 9.05], [1.241, 0.826, 9.988], [5.624, 8.895, 5.702], [0.353, 9.873, 8.538], [5.085, 0.03, 1.942], [10.826, 7.428, 2.686], [7.596, 5.247, 11.419], [5.612, 2.438, 12.571], [0.369, 6.997, 8.659], [4.358, 1.933, 9.348], [10.214, 5.083, 9.422]]}}, "structure_relaxed_by_dft": {"cubic_cell_side_angstrom": 13.857, "positions_angstrom": {"Se": [[12.209, 1.503, 11.244], [2.403, 12.582, 3.442], [10.313, 2.037, 8.078], [8.04, 8.839, 2.728], [12.951, 10.242, 10.849], [10.305, 5.862, 1.852], [9.321, 12.27, 5.747], [11.51, 4.079, 8.258], [6.975, 9.465, 6.328], [4.195, 1.75, 1.709], [3.791, 4.428, 4.144], [4.019, 0.049, 7.659], [0.016, 1.006, 7.942], [6.167, 1.041, 10.442], [9.035, 13.063, 7.87], [1.244, 4.867, 7.306], [3.684, 1.535, 13.272], [2.484, 8.729, 0.924], [11.983, 5.915, 11.563], [1.889, 8.109, 9.352], [11.032, 12.481, 9.07], [12.772, 5.133, 4.384], [8.023, 6.878, 13.05], [5.318, 3.465, 7.549], [9.271, 9.521, 11.335], [9.757, 13.38, 2.466], [0.089, 10.862, 7.367], [7.437, 1.778, 13.807], [4.779, 11.146, 11.884], [7.221, 2.339, 6.589], [10.296, 0.302, 4.648], [12.369, 10.658, 3.603], [6.836, 13.373, 0.303], [0.145, 5.019, 10.773], [4.533, 8.204, 3.702], [4.015, 11.745, 1.948], [6.881, 2.05, 4.351], [10.164, 7.754, 5.268], [1.152, 8.431, 12.941], [7.82, 10.72, 9.924], [4.614, 8.054, 0.117], [3.593, 10.769, 6.292], [2.743, 2.687, 9.964], [9.189, 10.519, 13.464], [5.636, 9.891, 10.102], [9.003, 3.674, 11.074], [0.683, 6.194, 5.413], [8.117, 5.479, 1.103], [12.5, 7.488, 8.205], [7.147, 5.836, 4.977], [2.852, 12.846, 9.431], [11.918, 8.917, 2.06], [5.429, 4.459, 12.115], [1.173, 10.58, 11.854], [12.49, 12.369, 0.221], [10.235, 12.59, 13.313], [3.368, 5.004, 1.904], [0.339, 0.277, 11.625], [13.799, 3.942, 2.585], [1.033, 13.728, 1.882], [9.356, 6.989, 9.216], [13.179, 0.238, 3.511], [1.161, 5.777, 1.752], [1.45, 9.848, 5.777], [7.089, 6.374, 9.499], [6.1, 13.644, 4.145], [4.158, 6.996, 6.937], [5.808, 10.045, 13.682]], "Si": [[11.9, 12.557, 2.409], [4.899, 6.284, 4.879], [7.931, 7.985, 4.855], [11.911, 0.75, 9.104], [1.453, 0.781, 9.691], [4.791, 8.898, 5.872], [13.817, 9.218, 8.958], [5.306, 13.652, 2.002], [10.105, 7.899, 2.974], [7.459, 5.309, 11.471], [5.706, 2.204, 12.367], [0.486, 6.332, 8.901], [4.612, 1.822, 8.955], [10.45, 5.101, 10.021]]}}, "run_times": ["a learned potential's quench at 0.5 K/ps in LAMMPS, 4 melts to a run, 4 runs (400 atoms): 3,689 to 3,974 s each on 4 vCPUs (Intel Xeon).", "a learned potential's quench of 6 small cells in LAMMPS (81 atoms): 253 s on 4 vCPUs (AMD EPYC).", "r²SCAN-D3 relaxation, 6 runs (78 to 82 atoms): 225 to 596 s each on 16 vCPUs (AMD EPYC, Intel Xeon).", "r²SCAN-D3 single point, 6 runs (78 to 82 atoms): 9 to 38 s each on 16 vCPUs (AMD EPYC, Intel Xeon).", "HSE06 single point, 6 runs (78 to 82 atoms): 23 to 60 s each on 16 vCPUs (AMD EPYC, Intel Xeon)."]}